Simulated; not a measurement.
{"series": "Adsorption of N on AlN(0001)", "what_changes": "how the surface is ended", "about": "These values are gathered from the members' own records, and the series may have further members that aren't given here. A pair of members is compared in the methods that have both. The methods disagree on it if two put it in opposite orders, each by more than any stated margin, and it's otherwise too close to tell if one is within that margin. Signs are counted likewise. A percentage is null where the mean size is within the margin. Agreement between methods doesn't show that they're right.", "quantities": [{"quantity": "adsorption energy, in eV", "methods_and_checks": ["Plane-wave PAW DFT, with one adsorbate in a periodic slab's cell. A learned potential proposed the poses, r²SCAN+rVV10 relaxed the best, and the other functionals took its lowest structure, which they relaxed again on metals and left as it was elsewhere, so another form may be lower in them. Each value is for the lowest structure found in which the adsorbate stays whole, counted from the clean slab and the free adsorbate, and is negative for binding. A member that reacted in every start, or in effect in its lowest structure, is missing. Reactions weren't searched for and no barrier was calculated, so a member with no remark on a lower product may be only metastable too. Members can also differ in their cell, as each one's coverage shows, and unlike surfaces in their slab's thickness and in how fully they're ended."], "members": [{"member": "AlN(0001), with three F for every four top Al atoms", "note": "1.0 per nm²; N bonded to the surface's Al at 1.89 Å, with 1 Al–N bond of the slab opened, reaching below the outermost atoms; its class is unchecked against measurements", "r²SCAN+rVV10": -2.51, "rev-vdW-DF2": -2.69, "RPBE-D3": -2.36, "HSE06-D3": -2.46, "ωB97M-V": -2.36}, {"member": "AlN(0001), with NH₂ on three in four of the top Al atoms and NH₃ on the rest", "note": "1.0 per nm²; N bonded to the surface's N at 1.41 Å, hydrogen-bonded; the search also met a lower product of a reaction, at -2.41 eV in r²SCAN+rVV10; its class is unchecked against measurements", "r²SCAN+rVV10": -0.94, "rev-vdW-DF2": -1.26, "RPBE-D3": -1.17, "HSE06-D3": -1.01, "ωB97M-V": -0.76}, {"member": "AlN(0001), with OH on three in four of the top Al atoms and H₂O on the rest", "note": "1.0 per nm²; no bond to the surface; counted from a metastable form of the clean slab; the search also met a lower product of a reaction, at -1.80 eV in r²SCAN+rVV10; its class is unchecked against measurements", "r²SCAN+rVV10": -0.08, "rev-vdW-DF2": -0.09, "RPBE-D3": -0.08, "HSE06-D3": -0.07, "ωB97M-V": -0.07}], "agreement": {"margin": 0.05, "all methods": {"on_each_member's_sign": {"agree": 3, "disagree": 0}, "on_each_pair's_order": {"agree": 3, "disagree": 0}}, "rev-vdW-DF2 against r²SCAN+rVV10": {"on_each_member's_sign": {"agree": 3, "disagree": 0}, "on_each_pair's_order": {"agree": 3, "disagree": 0}, "mean_difference": -0.17, "mean_absolute_difference_as_percent_of_the_mean_size": 14.4, "mean_absolute_difference_in_changes_between_members_as_percent_of_their_mean_size": 12.8}, "RPBE-D3 against r²SCAN+rVV10": {"on_each_member's_sign": {"agree": 3, "disagree": 0}, "on_each_pair's_order": {"agree": 3, "disagree": 0}, "mean_difference": -0.0267, "mean_absolute_difference_as_percent_of_the_mean_size": 10.8, "mean_absolute_difference_in_changes_between_members_as_percent_of_their_mean_size": 15.6}, "HSE06-D3 against r²SCAN+rVV10": {"on_each_member's_sign": {"agree": 3, "disagree": 0}, "on_each_pair's_order": {"agree": 3, "disagree": 0}, "mean_difference": -0.00333, "mean_absolute_difference_as_percent_of_the_mean_size": 3.7, "mean_absolute_difference_in_changes_between_members_as_percent_of_their_mean_size": 4.9}, "ωB97M-V against r²SCAN+rVV10": {"on_each_member's_sign": {"agree": 3, "disagree": 0}, "on_each_pair's_order": {"agree": 3, "disagree": 0}, "mean_difference": 0.113, "mean_absolute_difference_as_percent_of_the_mean_size": 9.6, "mean_absolute_difference_in_changes_between_members_as_percent_of_their_mean_size": 7.0}}}]}